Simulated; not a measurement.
{"film": "amorphous InGaZnO₄ (cooled at 3 K/ps)", "defect": "one H in an oxygen vacancy", "series": "Single H atoms in oxygen vacancies in amorphous InGaZnO₄ (cooled at 3 K/ps), from site to site", "method": "Plane-wave PAW DFT in our DFT code, at the one k-point (¼, ¼, ¼) and at the film's own fixed lattice. r²SCAN found the structures, with the middle of a smooth cutoff at 330 eV in the searches and then at 540 eV. HSE06, DD-PBE0 and HISS are single points at those structures, at 510 eV. DD-PBE0 has 1/ε∞ = 0.275 of exact exchange, by the film's calculated ε∞, and HISS is a double range-separated hybrid. An even number of electrons was relaxed without spin, and then tested for a lower magnetic state in r²SCAN, but in the hybrids only at saddles with a narrow gap. \"HSE06, relaxed\" is no single point, but has each structure converged again in HSE06. At each charge DFT relaxed starting structures about the site, and for a full shell that stayed there a learned potential proposed more. The lowest form at the site was taken, which needn't be the lowest in the cell. Where hops were searched, it then settled, step by step, into any lower minimum that it reaches with its electrons kept, either over less than 0.2 eV or, if that minimum is no hop away, by a way no higher than its lowest hop. Values are for the settled form unless they say otherwise. Only forms with the H on metal were searched, and a hydroxyl beside trapped electrons may lie lower. Further electrons count as the defect's if a metal within 4.2 Å of the H has a good share of them, so their trap may be a new bond beside it. Some starts at −1 moved metals or an O by 1 to 3 Å to make room for one, and how fast such a form arises is unknown. The learned potential followed up only the first round of those starts, and only where that gave a new or lower form. A hop moves an O or H by over 1.5 Å to another site, or changes what an H is bonded to. It keeps any trapped electrons at every minimum and saddle on its way, and in r²SCAN has a barrier back of at least 0.15 eV. Its barrier is r²SCAN's highest saddle over the start, with no zero-point energy or correction for images. Where it has several, those within 0.1 eV of that one were tested too, and some lower ones, as where its prefactor is large. Its rate adds the waiting time over any of them that lengthens the wait by a quarter or more in some method. An untested one may still be the slowest. A rate is along that one way, and counts no time in any minimum but the start. A hop's end may fall further. A single hop may be undone, so these aren't the activation energies of diffusion. Climbing-image nudged elastic bands (NEBs) ran towards the likeliest neighbouring minima. A saddle was sought at each hump, and any that converged was relaxed down both sides, until saddles, or NEBs with no hump, joined the two ends, or a few rounds had run. The lowest hops found are given, with each sort of end in turn. Rates are from harmonic transition-state theory with quantum modes and no thermal expansion, times Skodje and Truhlar's tunnelling factor for a parabolic barrier. A prefactor is one saddle's rate divided by exp(−barrier/kT), so it includes the zero-point energy, which the barrier leaves out. Every method's rate has r²SCAN's prefactor, in which any other mode within 15 cm⁻¹ of zero counts as 15. The modes are the whole cell's, at the lower cutoff. Structures and charges are r²SCAN's. In, Ga and Zn count as bonded to O within 2.65, 2.35 and 2.5 Å, and to H within 2.45, 2.2 and 2.25. A bond to O is broken or made if it passes that by 0.15 Å on both sides. Coordinates are in Å from the O, the vacant site, the H or the middle of two H.", "film's_making": "The film is modelled by 8 cubic, periodic and stoichiometric cells of 168 atoms, with no surface and no hydrogen of their own. A learned potential cooled each from a melt, at 3 K/ps from 1,900 to 700 K, at no pressure. r²SCAN relaxed the cells to zero pressure, though a cube keeps a shear stress of about 1 GPa, and aged them: it put a vacancy (neutral, and +2) or a proton at each O, or a hydride beside each metal atom, relaxed, undid that and relaxed again, and kept any form that was over 0.04 eV lower with no O–O or metal–metal bond. A wider search can still find lower ones. A sputtered or ALD film isn't made so, and its structure may differ.", "known_errors": "At 34 sites r²SCAN's search was repeated with twice the effort and another seed. Of their 50 lowest barriers, 37 stayed within 0.05 eV. The rest moved by a median of 24%, and three several-fold, mostly as the defect began in another form. At the full cutoff and with opposite finite differences, 12 hops' r²SCAN prefactors moved by 0.08 of a decade (root mean square; 20%), but the harmonic approximation itself wasn't tested. Converged again in cells eight times as large, in r²SCAN at the lower cutoff, 61 barriers moved by 0.10 eV (root mean square; 12% of their mean), and most where the defect rearranges the film widely. Nine more had saddles whose filled level lay over r²SCAN's conduction edge or within 0.3 eV of it, and at least four of those ionised. Even with their electrons kept at the defect, the nine fell by 25% on average (17% in HSE06 at those structures), and two by over 75%. At the same structures, 31 r²SCAN barriers differed in VASP by 0.05 eV (root mean square; 6%). Against the RPA at the same structures, 36 barriers of defects with H were on average 12% lower in r²SCAN, and 7 to 8% in HSE06 and DD-PBE0, while HISS's scattered by 12%. For 24 of bare vacancies, the root mean square difference was 5% in HSE06 and DD-PBE0, 10% in r²SCAN and 14% in HISS.", "lab_check": "We found no measured barrier or rate that is known to be this defect's, so these values are unchecked. Models of films' anneals and transistors' drift that were built on like calculations have missed their tests against measurements.", "cell": {"atoms": "In24 Ga24 Zn24 O96", "side_Å": 12.95, "film's_density_g/cm³": 5.88}, "site": "cell 2, site 90 (Ga2Zn), an O that was chosen at random, apart from its cell's others, but its defect then led to a lower form of the cell, in which it needn't be a typical one", "charges": [{"charge": "+1", "start": {"vacant_O_site_in_the_perfect_film": {"its_metals_(and_how_many_O_each_has)": "Ga at 1.80 Å (4 O), Ga at 1.87 Å (5 O), Zn at 1.91 Å (4 O)", "Bader_charge_e": -1.32, "electron's_potential_energy_over_the_mean_at_O_eV": 0.1}, "hydrogen_is": "H on metal", "hydrogen": [{"nearest_O_Å": 2.536, "its_metals": "Ga at 1.61 Å (3 O), Zn at 1.72 Å (3 O)", "Bader_charge_e": -0.46}]}, "search": "48 relaxations at neighbouring places, 21 NEBs and 25 saddles", "hops": [{"hop": "from H on metal to a hydroxyl", "saddles_on_the_way": 1, "H_moves_Å": [2.49], "film's_change": {"furthest_move": "O by 0.74 Å", "move_over_0.5_Å": "3 O and 1 In", "bonds_broken": "4 In–O and 1 Zn–O", "bonds_made": "1 Ga–O"}, "saddle": {"its_unstable_mode_moves_most": "H", "hydrogen": [{"nearest_O_Å": 1.569, "its_metals": "Zn at 1.82 Å (3 O), Ga at 1.85 Å (3 O)", "Bader_charge_e": -0.1}], "atoms_within_3.5_Å_of_the_moving_H_xyz": "H 0.00 0.00 0.00; O 0.86 -1.31 -0.10; Zn 0.14 1.50 -1.01; Ga -1.63 0.36 0.80; Zn -0.14 -2.22 1.31; O -1.14 -0.79 2.25; Zn 0.63 -1.56 -2.06; O -2.57 -0.88 -0.17; O 1.56 2.26 0.13; O 0.83 0.51 -2.59; Ga 0.90 2.22 1.79; In 2.54 -0.94 1.50; O 1.77 0.72 2.64; O 3.29 0.17 -0.06", "imaginary_wavenumber_cm⁻¹": 1060}, "end": {"hydrogen_is": "a hydroxyl", "hydrogen": [{"nearest_O_Å": 0.97, "next_O_Å": 2.31, "between_those_O_Å": 2.83, "nearest_O's_metals": "Zn at 2.00 Å (4 O), Zn at 2.02 Å (5 O)", "Bader_charge_e": 0.56}], "trapped_electrons": {"of_the_highest_filled_level": "Ga with 3 O has 20% (and gains 0.74 e), Zn with 3 O has 18% (and gains 0.40 e)", "closest_of_those_metals": "Ga–Zn at 2.54 Å, against 3.49 in the perfect film"}}, "end_over_the_start_eV": {"r²SCAN": -0.18, "HSE06": -0.3, "DD-PBE0": -0.29, "HISS": -0.26, "HSE06, relaxed": -0.31}, "barrier_eV": {"r²SCAN": 1.16, "HSE06": 1.18, "DD-PBE0": 1.21, "HISS": 1.3, "HSE06, relaxed": 1.17}, "barrier's_range_across_methods": {"eV": 0.14, "percent_of_their_mean": 12}, "zero-point_change_eV": -0.06, "rates": {"100 °C": {"prefactor_THz": 230.0, "log10_of_the_rate_per_second": {"r²SCAN": -1.4, "HSE06": -1.5, "DD-PBE0": -1.9, "HISS": -3.3, "HSE06, relaxed": -1.4}, "range_in_decades": 1.9, "H's_rate_over_D's": 2.9}, "250 °C": {"prefactor_THz": 110.0, "log10_of_the_rate_per_second": {"r²SCAN": 2.8, "HSE06": 2.7, "DD-PBE0": 2.4, "HISS": 1.5, "HSE06, relaxed": 2.8}, "range_in_decades": 1.4, "H's_rate_over_D's": 2.0}, "400 °C": {"prefactor_THz": 77.0, "log10_of_the_rate_per_second": {"r²SCAN": 5.2, "HSE06": 5.1, "DD-PBE0": 4.9, "HISS": 4.1, "HSE06, relaxed": 5.1}, "range_in_decades": 1.1, "H's_rate_over_D's": 1.8}}}, {"hop": "from H on metal to a hydroxyl", "saddles_on_the_way": 1, "H_moves_Å": [2.21], "film's_change": {"furthest_move": "O by 0.67 Å", "move_over_0.5_Å": "2 O", "bonds_broken": "2 In–O and 1 Ga–O", "bonds_made": "1 Ga–O"}, "saddle": {"its_unstable_mode_moves_most": "H", "hydrogen": [{"nearest_O_Å": 1.445, "next_O_Å": 2.35, "between_those_O_Å": 2.84, "nearest_O's_metals": "Ga at 1.91 Å (4 O), Ga at 1.92 Å (4 O), In at 2.29 Å (6 O)", "its_metals": "Zn at 1.75 Å (3 O), Ga at 1.92 Å (3 O)", "Bader_charge_e": 0.01}], "atoms_within_3.5_Å_of_the_moving_H_xyz": "H 0.00 0.00 0.00; O -0.70 -0.10 -1.26; Zn 1.64 0.60 0.12; Ga -0.17 -0.54 1.84; O -1.05 -1.89 0.92; Ga 0.75 -0.63 -2.40; Ga -1.90 1.39 -1.21; O 2.37 -0.53 -1.40; O 1.43 2.38 -0.64; In -2.28 -1.68 -0.75; O -3.05 0.47 -0.10; O -1.45 0.47 2.71; O 0.68 -2.45 -2.29", "imaginary_wavenumber_cm⁻¹": 1146}, "end": {"hydrogen_is": "a hydroxyl", "hydrogen": [{"nearest_O_Å": 0.983, "next_O_Å": 2.05, "between_those_O_Å": 2.78, "nearest_O's_metals": "Ga at 1.98 Å (4 O), Ga at 2.00 Å (4 O), In at 2.41 Å (6 O)", "Bader_charge_e": 0.57}], "trapped_electrons": {"of_the_highest_filled_level": "Ga with 3 O has 19% (and gains 0.77 e), Zn with 3 O has 17% (and gains 0.40 e)", "closest_of_those_metals": "Ga–Zn at 2.58 Å, against 3.49 in the perfect film"}}, "end_over_the_start_eV": {"r²SCAN": 0.58, "HSE06": 0.56, "DD-PBE0": 0.59, "HISS": 0.75, "HSE06, relaxed": 0.55}, "barrier_eV": {"r²SCAN": 1.33, "HSE06": 1.41, "DD-PBE0": 1.46, "HISS": 1.63, "HSE06, relaxed": 1.4}, "barrier's_range_across_methods": {"eV": 0.3, "percent_of_their_mean": 21}, "zero-point_change_eV": -0.08, "rates": {"100 °C": {"prefactor_THz": 2000.0, "log10_of_the_rate_per_second": {"r²SCAN": -2.7, "HSE06": -3.8, "DD-PBE0": -4.4, "HISS": -6.7, "HSE06, relaxed": -3.7}, "range_in_decades": 4.0, "H's_rate_over_D's": 3.2}, "250 °C": {"prefactor_THz": 760.0, "log10_of_the_rate_per_second": {"r²SCAN": 2.1, "HSE06": 1.3, "DD-PBE0": 0.8, "HISS": -0.8, "HSE06, relaxed": 1.4}, "range_in_decades": 2.9, "H's_rate_over_D's": 2.1}, "400 °C": {"prefactor_THz": 520.0, "log10_of_the_rate_per_second": {"r²SCAN": 4.8, "HSE06": 4.1, "DD-PBE0": 3.8, "HISS": 2.5, "HSE06, relaxed": 4.2}, "range_in_decades": 2.2, "H's_rate_over_D's": 1.8}}}, {"hop": "from H on metal to a hydroxyl", "saddles_on_the_way": 1, "H_moves_Å": [2.17], "film's_change": {"furthest_move": "Ga by 0.68 Å", "move_over_0.5_Å": "1 Ga and 1 O", "bonds_broken": "1 Ga–O", "bonds_made": "1 Ga–O"}, "saddle": {"its_unstable_mode_moves_most": "H", "hydrogen": [{"nearest_O_Å": 1.418, "next_O_Å": 2.48, "between_those_O_Å": 2.84, "nearest_O's_metals": "Zn at 1.95 Å (4 O), In at 2.11 Å (6 O), Ga at 2.15 Å (4 O)", "its_metals": "Ga at 1.72 Å (4 O), Zn at 1.95 Å (3 O)", "Bader_charge_e": -0.01}], "atoms_within_3.5_Å_of_the_moving_H_xyz": "H 0.00 0.00 0.00; O -1.09 -0.88 0.22; Ga -0.26 0.52 1.62; Zn 1.35 1.31 -0.50; O -1.01 0.66 -2.17; O 0.03 -1.02 2.67; In -2.40 -0.85 -1.43; O 2.17 0.26 -2.02; Ga 0.55 0.14 -3.05; Zn 1.15 -2.31 1.74; O -1.77 1.34 2.23; Zn 2.01 -1.88 -1.58; Zn -2.15 -1.97 1.44; O 0.51 -1.69 -2.85; O 0.73 1.56 3.03", "imaginary_wavenumber_cm⁻¹": 1370}, "end": {"hydrogen_is": "a hydroxyl", "hydrogen": [{"nearest_O_Å": 0.967, "next_O_Å": 2.62, "between_those_O_Å": 2.91, "nearest_O's_metals": "Zn at 1.95 Å (4 O), In at 2.12 Å (6 O)", "Bader_charge_e": 0.54}], "trapped_electrons": {"of_the_highest_filled_level": "Ga with 3 O has 22% (and gains 0.87 e), Zn with 3 O has 17% (and gains 0.32 e)", "closest_of_those_metals": "Ga–Zn at 2.56 Å, against 3.49 in the perfect film"}}, "end_over_the_start_eV": {"r²SCAN": 0.29, "HSE06": 0.24, "DD-PBE0": 0.27, "HISS": 0.42, "HSE06, relaxed": 0.24}, "barrier_eV": {"r²SCAN": 1.47, "HSE06": 1.53, "DD-PBE0": 1.57, "HISS": 1.81, "HSE06, relaxed": 1.52}, "barrier's_range_across_methods": {"eV": 0.34, "percent_of_their_mean": 21}, "zero-point_change_eV": -0.1, "rates": {"100 °C": {"prefactor_THz": 3300.0, "log10_of_the_rate_per_second": {"r²SCAN": -4.3, "HSE06": -5.1, "DD-PBE0": -5.7, "HISS": -8.9, "HSE06, relaxed": -5.0}, "range_in_decades": 4.6, "H's_rate_over_D's": 5.1}, "250 °C": {"prefactor_THz": 730.0, "log10_of_the_rate_per_second": {"r²SCAN": 0.7, "HSE06": 0.2, "DD-PBE0": -0.3, "HISS": -2.6, "HSE06, relaxed": 0.2}, "range_in_decades": 3.3, "H's_rate_over_D's": 2.4}, "400 °C": {"prefactor_THz": 430.0, "log10_of_the_rate_per_second": {"r²SCAN": 3.6, "HSE06": 3.2, "DD-PBE0": 2.9, "HISS": 1.1, "HSE06, relaxed": 3.2}, "range_in_decades": 2.5, "H's_rate_over_D's": 1.9}}}]}], "note_on_the_runs": "A run of rough relaxations has up to four, with the time of all and the steps of the longest.", "run_times": ["rough r²SCAN relaxations of a search, in our DFT code, 15 runs (168 atoms): 269 to 620 s each on 8 vCPUs (AMD EPYC).", "rough r²SCAN bands, with their saddles and descents, in our DFT code, 21 runs (168 atoms): 186 to 2,079 s each on 8 vCPUs (AMD EPYC, Intel Xeon).", "r²SCAN saddle search and single point, in our DFT code, 3 runs (168 atoms): 294 to 350 s each on 8 vCPUs (AMD EPYC).", "single points in HSE06, DD-PBE0, HISS, with the search for lower states, in our DFT code, 6 runs (168 atoms): 40 to 84 s each on one H200.", "HSE06 saddle search and single point, in our DFT code, 3 runs (168 atoms): 28 to 30 s each on one H200.", "r²SCAN relaxation and single point, in our DFT code, 3 runs (168 atoms): 275 to 388 s each on 8 vCPUs (AMD EPYC).", "HSE06 relaxation and single point, in our DFT code, 3 runs (168 atoms): 22 to 33 s each on one H200.", "the whole cell's rough r²SCAN force constants, by finite differences, in our DFT code, 4 runs (168 atoms): 180 to 198 s each on one H200."]}